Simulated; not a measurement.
{"subject": "Segregation of C to the Σ3 (112)[1-10] symmetric tilt boundary of W (bcc)", "series": ["Guests at the Σ3 (112)[1-10] symmetric tilt boundary of W (bcc), in which the guest changes", "C at the grain boundaries of W (bcc), in which the boundary changes", "C at the Σ3 (112)[1-10] symmetric tilt boundary of bcc metals, in which the host changes"], "method": "Plane-wave PAW r²SCAN, at a cutoff of 390 eV, with no spin–orbit coupling, zero-point energy or entropy. The periodic cell has 120 sites and one guest for every 0.74 nm² of the boundary, 9.0 Å from its images. Its size is fixed, and its second boundary, whose atoms are held, is 13.0 Å away. The learned potential PET-MAD proposed forms at the boundary from 42 starts. r²SCAN relaxed 7 of those forms, mostly the likeliest to be lowest. The perfect crystal, in a cell of 128 sites, was searched likewise. The starts had the guest both on sites and in holes, and an atom that it replaces goes to the perfect crystal. A guest beside a vacancy wasn't tried, and a large one may lie lower there. Relaxations ran to 0.015 eV/Å, looser than the program's default, on 6 k-points with a Gaussian smearing of 0.25 eV. Each energy is a single point on 30 k-points, at a smearing of 0.15 eV, with a search for lower electronic states, extrapolated to no smearing. In those the program solves a few k-points and interpolates to the rest, which isn't its default, and the search's trials take a coarser mesh. The other cells' meshes are about as dense. The other methods are such single points on r²SCAN's lowest structures, scaled to their own volume of W: PBEsol (390 eV, lengths × 0.9952) and RPBE (390 eV, lengths × 1.0091). Neighbours are an element's atoms up to 1.25 times as far as its nearest. A segregation energy is a form's energy less that of the guest's lowest form in the perfect crystal, so a negative one means that the boundary binds it. Whether the guest would dissolve or precipitate isn't tested.", "known_errors": "In our tests on 14 cases in metals, twice the area moved the lowest segregation energy by 0.04 eV on average (6% of the mean size, and at most 0.20 eV), and the change in the work of separation by 0.05 eV on average (5% of the mean size, and at most 0.39 eV). Harder searches on other potentials found a form over 0.05 eV lower, in the bulk or at the boundary, in none of 40 random cases, and on the faces in 1 of 40.", "lab_check": "This sort missed its lab check, of segregation energies in metals. Differences between guests' enthalpies in one metal were off by 0.43 eV, or 139% of their measured size. The median of three of our higher-energy boundaries stood for a polycrystal. Ours is the lowest site's energy at 0 K, while a measurement is made hot, and averages over many sites.", "clean_boundary": {"method": "r²SCAN", "crystal": "bcc", "sigma": 3, "disorientation_deg": 60.0, "energy_J_m2": 0.831, "excess_volume_A": 0.09, "work_of_separation_J_m2": 6.65, "roomiest_hole_radius_A": 1.97, "roomiest_hole_radius_in_the_bulk_A": 1.77, "repeat_in_coincidence_cells": 1, "found_by": "A search of 3,727 trials on interatomic potentials, ranked by the learned PET-MAD, varied the grains' slide, the boundary's number of atoms and its repeat, at the crystal's composition. r²SCAN relaxed the lowest candidates, and this is the lowest of those that ended soundly, or the simplest that ties with it."}, "in_the_perfect_crystal": [{"form": "interstitial", "r²SCAN": {"nearest_site_of_the_clean_cell_A": 1.58, "guest_to_neighbours_A": {"W": [1.93, 1.93, 2.2, 2.2, 2.2, 2.2]}, "guest_Voronoi_volume_A3": 9.3, "largest_move_of_the_host_A": 0.35, "guest_Bader_charge_e": -1.72}}, {"form": "in place of W", "r²SCAN": {"site_without_the_guest": {"neighbours": "14 W at a mean 2.92 Å", "Voronoi_volume_A3": 15.9}, "guest_off_that_site_A": 1.31, "guest_to_neighbours_A": {"W": [2.12, 2.14, 2.14, 2.14, 2.14]}, "guest_Voronoi_volume_A3": 13.2, "largest_move_of_the_host_A": 0.26, "guest_Bader_charge_e": -1.48, "above_the_lowest_eV": 1.44}}], "at_the_boundary": [{"form": "interstitial, on the plane", "such_places_per_nm2": 8.13, "r²SCAN": {"nearest_site_of_the_clean_cell_A": 1.87, "guest_to_neighbours_A": {"W": [2.04, 2.04, 2.07, 2.07, 2.22, 2.22]}, "guest_Voronoi_volume_A3": 9.4, "largest_move_of_the_host_A": 0.17, "guest_Bader_charge_e": -1.73, "segregation_energy_eV": -1.7}}, {"form": "interstitial, 1.3 Å from the plane", "such_places_per_nm2": 16.26, "r²SCAN": {"nearest_site_of_the_clean_cell_A": 1.6, "guest_to_neighbours_A": {"W": [1.96, 1.97, 2.16, 2.18, 2.19, 2.19]}, "guest_Voronoi_volume_A3": 9.4, "largest_move_of_the_host_A": 0.38, "guest_Bader_charge_e": -1.73, "segregation_energy_eV": -1.04}}, {"form": "interstitial, 1.9 Å from the plane", "such_places_per_nm2": 32.52, "r²SCAN": {"nearest_site_of_the_clean_cell_A": 1.45, "guest_to_neighbours_A": {"W": [1.95, 1.97, 2.15, 2.21, 2.21, 2.22]}, "guest_Voronoi_volume_A3": 9.5, "largest_move_of_the_host_A": 0.51, "guest_Bader_charge_e": -1.73, "segregation_energy_eV": -0.73}}, {"form": "interstitial, 0.6 Å from the plane", "such_places_per_nm2": 32.52, "r²SCAN": {"nearest_site_of_the_clean_cell_A": 1.56, "guest_to_neighbours_A": {"W": [1.94, 1.95, 2.17, 2.23, 2.26, 2.32]}, "guest_Voronoi_volume_A3": 9.8, "largest_move_of_the_host_A": 0.39, "guest_Bader_charge_e": -1.67, "segregation_energy_eV": -0.55}}, {"form": "interstitial, 2.6 Å from the plane", "such_places_per_nm2": 16.26, "r²SCAN": {"nearest_site_of_the_clean_cell_A": 1.47, "guest_to_neighbours_A": {"W": [1.96, 1.97, 2.16, 2.18, 2.18, 2.2]}, "guest_Voronoi_volume_A3": 9.4, "largest_move_of_the_host_A": 0.49, "guest_Bader_charge_e": -1.73, "segregation_energy_eV": -0.45}}, {"form": "interstitial, 3.9 Å from the plane", "such_places_per_nm2": 16.26, "r²SCAN": {"nearest_site_of_the_clean_cell_A": 1.53, "guest_to_neighbours_A": {"W": [1.94, 1.95, 2.18, 2.19, 2.2, 2.2]}, "guest_Voronoi_volume_A3": 9.3, "largest_move_of_the_host_A": 0.41, "guest_Bader_charge_e": -1.73, "segregation_energy_eV": -0.31}}], "lowest_form": {"segregation_energy_eV": {"r²SCAN": -1.7, "PBEsol": -1.67, "RPBE": -1.56}, "agreement": "The methods agree on the sign. In r²SCAN, PBEsol and RPBE the boundary binds the guest. They span 0.14 eV, or 8% of the largest."}, "cohesion": {"method": "The cell is parted at the weakest cut that was found for the clean boundary (others may be as weak) by 13 Å of vacuum, with a dipole correction, and relaxed. The change in the work of separation is the guest's energy on the faces less that in its lowest form at the boundary (Rice and Wang's measure), so a positive one strengthens it and a negative one embrittles it. This is ideal brittle parting, with no plasticity, and it matters only as far as the guest gathers there. r²SCAN relaxed 4 of the potential's forms on the faces.", "lab_check": "This sort passed its lab check, of the sign of a guest's effect on cohesion in metals. Most of those measurements are loose, and the size of the change is unchecked.", "with_the_guest_in_its_lowest_form_on_or_just_under_either_face": {"form": "in place of W, 0.7 Å beneath the outermost plane of a face, though open to the vacuum", "r²SCAN": {"site_without_the_guest": {"neighbours": "8 W at a mean 2.82 Å"}, "guest_off_that_site_A": 1.01, "guest_to_neighbours_A": {"W": [2.08, 2.19, 2.19, 2.21, 2.23]}, "largest_move_of_the_host_A": 0.16, "guest_Bader_charge_e": -1.49, "change_in_work_function_eV": -0.05, "segregation_energy_eV": -2.08}, "change_in_work_of_separation_eV_per_guest": {"r²SCAN": -0.39, "PBEsol": -0.3, "RPBE": -0.34}, "at_this_coverage": {"r²SCAN": {"J_m2": -0.08, "percent_of_the_clean_work": -1.3}}, "agreement": "The methods agree on the sign. In r²SCAN, PBEsol and RPBE it lowers the work of separation of the boundary. They span 0.09 eV, or 23% of the largest."}, "with_the_guest_left_where_that_cut_finds_it": {"form": "added, 0.5 Å beyond the outermost plane of a face", "r²SCAN": {"guest_to_neighbours_A": {"W": [2.1, 2.1, 2.15, 2.18]}, "largest_move_of_the_host_A": 0.22, "guest_Bader_charge_e": -1.37, "change_in_work_function_eV": 0.11, "segregation_energy_eV": -1.94}, "change_in_work_of_separation_eV_per_guest": {"r²SCAN": -0.24, "PBEsol": -0.15, "RPBE": -0.22}, "at_this_coverage": {"r²SCAN": {"J_m2": -0.05, "percent_of_the_clean_work": -0.8}}, "agreement": "The methods agree on the sign. In r²SCAN, PBEsol and RPBE it lowers the work of this parting, which isn't the easiest. They span 0.09 eV, or 38% of the largest."}}, "structure": {"about": "The lowest form at the boundary, relaxed in r²SCAN, in Å, from the guest outwards. The boundary is normal to z.", "cell": [[8.963, 0.0, 0.0], [4.482, 8.233, 0.0], [0.0, 0.0, 26.052]], "atoms": "C 0.00 0.00 0.00; W 0.00 1.39 -1.49; W 0.00 1.40 1.49; W 0.00 -1.50 1.42; W 0.00 -1.51 -1.42; W -2.20 0.28 0.00; W 2.21 0.28 0.00; W 2.26 -2.46 0.00; W -2.26 -2.46 0.00; W -2.24 -0.56 -2.66; W -2.24 -0.56 2.66; W 2.25 -0.56 -2.65; W 2.25 -0.56 2.66; W 2.23 3.07 0.00; W -2.23 3.07 0.00; W 0.00 0.35 -3.95; W 0.00 0.36 3.95; W -2.25 2.19 -2.65; W 2.25 2.19 -2.65; W -2.25 2.19 2.65; W 2.25 2.19 2.65; W 0.00 4.05 -1.38; W 0.00 4.06 1.38; W 0.00 -2.39 3.97; W 0.00 -2.40 -3.97; W -2.23 -3.30 2.64; W 2.24 -3.30 2.64; W 2.24 -3.31 -2.64; W -2.23 -3.31 -2.64; W 4.48 1.26 -1.36; W 4.48 1.26 1.36; W -4.48 -1.46 1.37; W -4.48 -1.47 -1.37; W 0.00 3.12 -3.96; W 0.00 3.12 3.96; W -2.24 1.28 -5.23; W -2.24 1.28 5.23; W 2.24 1.28 -5.23; W 2.24 1.28 5.23; W -2.24 -1.47 -5.23; W -2.24 -1.47 5.23; W 2.24 -1.47 -5.23; W 2.24 -1.47 5.23; W 4.48 0.36 -3.94; W 4.48 0.37 3.94; W 4.48 3.99 -1.37; W 4.48 3.99 1.37; W -4.48 -2.37 3.94; W -4.48 -2.38 -3.94; W 0.00 -0.56 -6.53; W 0.00 -0.55 6.53; W 4.48 3.11 -3.94; W 4.48 3.11 3.94; W 0.00 2.19 -6.53; W 0.00 2.19 6.53; W -2.24 4.02 -5.23; W 2.24 4.02 -5.23; W -2.24 4.02 5.23; W 2.24 4.02 5.23; W 0.00 -3.30 6.53; W 0.00 -3.30 -6.53; W -4.48 -0.55 -6.52; W -4.48 -0.55 6.52; W -2.24 0.36 -7.82; W 2.24 0.36 -7.82; W -2.24 0.36 7.82; W 2.24 0.36 7.82; W 4.48 2.19 -6.52; W 4.48 2.19 6.52; W -2.24 -2.39 -7.82; W 2.24 -2.39 -7.82; W -2.24 -2.38 7.82; W 2.24 -2.39 7.82; W -4.48 -3.29 6.53; W -4.48 -3.30 -6.53; W -2.24 3.10 -7.82; W 2.24 3.10 -7.82; W -2.24 3.10 7.82; W 2.24 3.10 7.82; W 0.00 1.27 -9.10; W 0.00 1.27 9.10; W 0.00 -1.47 -9.10; W 0.00 -1.47 9.10; W 0.00 4.01 -9.10; W 0.00 4.01 9.10; W 4.48 1.27 -9.10; W 4.48 1.27 9.10; W -4.48 -1.47 -9.10; W -4.48 -1.47 9.10; W -2.24 -0.54 -10.40; W 2.24 -0.55 -10.40; W -2.24 -0.54 10.40; W 2.24 -0.54 10.40; W -2.24 2.20 -10.40; W 2.24 2.20 -10.40; W -2.24 2.20 10.40; W 2.24 2.20 10.40; W 4.48 4.01 -9.10; W 4.48 4.01 9.10; W -2.24 -3.29 -10.40; W -2.24 -3.29 10.40; W 2.24 -3.29 -10.40; W 2.24 -3.29 10.40; W 0.00 0.36 -11.66; W 0.00 0.36 11.66; W 0.00 -2.38 -11.66; W 0.00 -2.38 11.66; W 0.00 3.11 -11.66; W 0.00 3.11 11.66; W 4.49 0.36 -11.66; W 4.49 0.36 11.66; W -4.48 -2.38 -11.66; W -4.48 -2.38 11.66; W 4.49 3.11 -11.66; W 4.49 3.11 11.66; W -2.24 1.30 -13.03; W 2.25 1.30 -13.03; W -2.24 -1.44 -13.03; W 2.25 -1.44 -13.03; W -2.24 4.04 -13.03; W 2.25 4.04 -13.03"}, "run_times": ["relaxations with the learned potential PET-MAD, which propose the guest's sites, 4 runs (120 to 128 atoms): 58 to 191 s each on 16 vCPUs (AMD EPYC).", "r²SCAN relaxation, 21 runs (119 to 129 atoms): 101 to 1,239 s each on 8 vCPUs (AMD EPYC, Intel Xeon).", "r²SCAN single point, with a search for lower electronic states, in the DFT code, 2 runs (120 to 128 atoms): 259 to 764 s each on 16 vCPUs (AMD EPYC, Intel Xeon).", "r²SCAN single point, with a search for lower electronic states, in the DFT code, 2 runs (128 to 129 atoms): 32 to 33 s each on one H200.", "PBEsol stresses of the perfect crystal, for its lattice, in the DFT code (1 atoms): 4 s on 16 vCPUs (AMD EPYC).", "PBEsol single point, with a search for lower electronic states, in the DFT code, 6 runs (120 to 129 atoms): 13 to 36 s each on one H100.", "PBEsol single point, with a search for lower electronic states, in the DFT code (128 atoms): 15 s on one H200.", "RPBE stresses of the perfect crystal, for its lattice, in the DFT code (1 atoms): 5 s on 16 vCPUs (AMD EPYC).", "RPBE single point, with a search for lower electronic states, in the DFT code, 2 runs (128 to 129 atoms): 14 to 19 s each on one H200.", "r²SCAN single point, with a search for lower electronic states, in the DFT code, 9 runs (120 to 121 atoms): 37 to 89 s each on one H100.", "RPBE single point, with a search for lower electronic states, in the DFT code, 5 runs (120 to 121 atoms): 22 to 43 s each on one H100."]}